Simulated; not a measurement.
{"formula": "La2Cr2Ge2N", "space_group": "C2/m", "property": "magnetic ordering temperature, exchange couplings and magnons", "method": {"name": "r²SCAN linear response, with a classical Monte Carlo", "program": "The DFT code and UppASD 6.0.2"}, "notes": ["These values belong to the calculated collinear order, which may well not be the real one, and another order would have others.", "The spins are turned slightly, with all the electrons free to relax, and the energy is mapped on E = −Σ J e·e over pairs of unit vectors, so a positive J favours parallel spins.", "The Curie–Weiss temperature is much rougher than an ordering temperature, and can have the wrong sign where couplings compete.", "A coupling's neighbours are the number of such pairs that an atom of its first site has, on average.", "The remaining notes are on the crystal's structure and ground state.", "r²SCAN can give a metal moments that are too large, or that the real one lacks, and can choose the wrong order."], "caution": "Some of these results are doubtful; see the notes after them.", "structure": {"cell": {"a": 11.395, "b": 4.004, "c": 7.425, "beta": 127.16}, "sites": [["La", "4i", 0.4345, 0, 0.7166], ["Cr", "4i", 0.1995, 0, 0.0776], ["Ge", "4i", 0.1427, 0, 0.6795], ["N", "2a", 0, 0, 0]], "relaxed_in": "r²SCAN", "starting_structure": "a guess, made by putting other elements into a known structure and scaling its cell"}, "values": {"neel_temperature_K": 856, "mean_field_temperature_K": 1250, "curie_weiss_temperature_K": -639, "model_keeps_the_order": true, "magnon_bandwidth_meV": 284, "fastest_magnon_speed_km_per_s": 74, "mean_spins_with_what_they_induce_μB": {"Cr": 2.87}, "chief_couplings": [{"pair": "Cr–Cr", "distance_Å": 2.87, "neighbours": 2, "spins": "opposed", "J_meV": -83.3}, {"pair": "Cr–Cr", "distance_Å": 3.96, "neighbours": 1, "spins": "opposed", "J_meV": -43.5}, {"pair": "Cr–Cr", "distance_Å": 4.0, "neighbours": 2, "spins": "parallel", "J_meV": 28.5}, {"pair": "Cr–Cr", "distance_Å": 6.0, "neighbours": 2, "spins": "opposed", "J_meV": -5.4}, {"pair": "Cr–Cr", "distance_Å": 6.04, "neighbours": 4, "spins": "parallel", "J_meV": 3.2}, {"pair": "Cr–Cr", "distance_Å": 6.36, "neighbours": 4, "spins": "parallel", "J_meV": 3.5}, {"pair": "Cr–Cr", "distance_Å": 6.36, "neighbours": 2, "spins": "opposed", "J_meV": 1.5}, {"pair": "Cr–Cr", "distance_Å": 6.86, "neighbours": 1, "spins": "opposed", "J_meV": -8.5}]}, "ground_state": {"method": "r²SCAN", "program": "dft", "energy_above_hull_meV_per_atom": 6, "magnetic_order": "antiferromagnetic"}, "notes_on_the_results": {"notes": ["In this calculation it is a metal.", "All of one atom's couplings add up to: Cr +324 meV. In such a sum each counts as positive where it favours this order. The model fades them out between 12 and 24 Å, and each sum is of the faded ones, though the chief couplings are given whole. In the model, parallel spins lie 244 meV per spin above this order, with the structure held.", "In the model this order is stable against every small turn, so no spiral, canting or other order lies lower.", "The magnons are from linear spin-wave theory without anisotropy. The higher magnons would be broadened by the electrons' spin flips.", "The response is on a k-mesh of 756 points, with a smearing of 0.1 eV.", "A metal's distant couplings converge slowly. In our test on 142 metals of up to 16 atoms, by the force theorem, a k-mesh 1.5 times as fine, with the couplings faded out by 36 Å, changed the mean-field temperature by a median 1%. It changed those stiffnesses and magnon speeds that we would give as values by a median 3%, and one in ten by over 14%, and it reversed the order's stability against small turns in 9 of the metals."]}, "run_times": {"this_property": ["r²SCAN single point (7 atoms, 120 k-points, spin-polarised, light settings): 14 s on 4 vCPUs (AMD EPYC).", "r²SCAN single point with exchange couplings (7 atoms, 756 k-points, spin-polarised): 11 min on 16 vCPUs (Intel Xeon).", "UppASD, classical Heisenberg Monte Carlo temperature scan with the model's ground state and spin waves (2 spins and 853 couplings per cell, supercells of some thousands of spins): 5.7 min on 2 vCPUs (AMD EPYC).", "Together these used 3.3 vCPU-hours."]}}